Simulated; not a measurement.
{"formula": "Fr2RbScI6", "space_group": "Fm-3m", "property": "orbital make-up of the electronic states", "method": {"name": "r²SCAN+rVV10, with Löwdin's projections of the states", "program": "our DFT code", "known_error": "In our tests on 61 crystals, our DFT code and VASP agreed within 0.05 eV on a centre and 1 point on a share nine times in ten, but another choice of orbitals often changes a share by 10 to 60% of itself, and typically moves a centre by 0.1 eV, or by 0.3 for an early metal's d and 0.7 for a metal's p."}, "notes": ["Our DFT code projects the states on free atoms' orbitals, made orthogonal by Löwdin's method, and our own script averages over energy, so counts and shares are approximate.", "A shell's centre is the mean energy of the middle 80% of its filled states, over all its element's atoms, and its marks are the means around their 10% and 90% points. Its count includes its share of the bonds, so a formally empty shell has one too.", "Energies are from the valence-band top, and states are counted down to −17 eV. A shell may have gaps between its marks, so its centre is a mean and needn't be a level. Weight in a distant band can pull a mark far out, and the centre too.", "The shares of the highest filled and the lowest empty state are means over any states that are degenerate with them. Those within 0.3 eV can differ, since a flatter band nearby can outweigh that state.", "The rest of the states lies in shells that aren't named, such as most elements' outer s, or in no orbital, as between the atoms. Most metals' empty p shells aren't projected on, so their neighbours' counts and shares take in part of that weight.", "The d shell of Sc is wide enough to take in part of the neighbours' states, so its weight in the filled states can be too high.", "These states are calculated without spin–orbit coupling, which would split I 5p and Rb 4p.", "The remaining notes are on the crystal's structure and ground state.", "Nearly all the compounds of Fr from which the hull is built are copies of like elements' compounds, so a missing competing phase is likelier than usual.", "The gap of a halide in r²SCAN+rVV10 is typically 25 to 35% too narrow, by our tests.", "With spin–orbit coupling a gap in r²SCAN+rVV10 is usually too narrow, so it needn't be nearer the real one than the gap without."], "values": {"filled_shells": {"Rb 4p": {"electrons_per_atom": 6.0, "centre_eV": -9.77, "lower_mark_eV": -10.3, "upper_mark_eV": -9.7}, "Sc 3d": {"electrons_per_atom": 1.6, "centre_eV": null, "lower_mark_eV": null, "upper_mark_eV": -1.5}, "I 5p": {"electrons_per_atom": 5.6, "centre_eV": -1.16, "lower_mark_eV": -2.2, "upper_mark_eV": -0.3}}, "shares_within_0.3_eV_of_the_valence_band_top_percent": {"I 5p": 99, "the rest": 1}, "shares_within_0.3_eV_of_the_conduction_band_bottom_percent": {"Sc 3d": 86, "I 5p": 9, "the rest": 5}, "shares_of_the_highest_filled_state_percent": {"I 5p": 100}, "shares_of_the_lowest_empty_state_percent": {"Sc 3d": 87, "I 5p": 4, "the rest": 9}}, "structure": {"cell": {"a": 12.487}, "sites": [["Fr", "8c", 0.25, 0.25, 0.25], ["Rb", "4a", 0, 0, 0], ["Sc", "4b", 0.5, 0.5, 0.5], ["I", "24e", 0.2705, 0, 0]], "relaxed_in": "r²SCAN+rVV10", "starting_structure": "a guess, made by putting other elements into another crystal's structure, with its cell estimated from like compounds, by learned potentials and a fit to DFT's volumes"}, "ground_state": {"method": "r²SCAN+rVV10", "program": "our DFT code", "energy_above_hull_meV_per_atom": 50, "magnetic_order": "none"}, "notes_on_the_results": {"notes": ["Part of Sc 3d lies far down, among the s bands, which pull its lower mark down to −6.5 eV, and can pull its centre too, which comes out at −1.70 eV, so neither is given as a value.", "The highest energy at which Rb 4p holds most of the states is −9.74 eV, and the next band begins 3.20 eV above that."]}, "run_times": {"this_property": ["Our DFT code, r²SCAN+rVV10 single point with density of states (10 atoms, 4×4×4 k-mesh, 8×8×8 k-mesh for the density of states): 10 s on 16 vCPUs (AMD EPYC)."]}}